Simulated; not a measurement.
{"series": "Pairs of S on a site of C with a defect on a site of Si in 4H-SiC, at the charge +1", "what_changes": "the partner", "about": "These values are gathered from the members' own records, and the series may have further members that aren't given here. A pair of members is compared in the methods that have both. The methods disagree on it if two put it in opposite orders, each by more than any stated margin, and it's otherwise too close to tell if one is within that margin. Signs are counted likewise. A percentage is null where the mean size is within the margin. Agreement between methods doesn't show that they're right.", "quantities": [{"quantity": "the relaxation volume with the Fermi level tied to the conduction band's edge, in Å³", "methods_and_checks": ["Plane-wave PAW DFT, from supercells' stresses, with each method on its own lattice. Against measurements, and as a share of their mean size, HSE06 missed the volumes of 12 dopants in Si, Ge, GaAs and diamond by 20% on average, the pressure shifts of 16 levels in Si, Ge, GaAs and InP by 19%, and the traceless dipoles of 6 defects in Si and diamond by 26%, with every clear sign right. Most of those levels' shifts are largely the band's own. No other host was checked, and so no oxide or nitride."], "members": [{"member": "As on a site of Si", "HSE06": 14.8, "DD-r²SCAN": 15.0, "r²SCAN": 15.3}, {"member": "B on a site of Si", "HSE06": 2.6, "DD-r²SCAN": 2.9, "r²SCAN": 2.9}, {"member": "Be on a site of Si", "HSE06": 7.5, "DD-r²SCAN": 7.9, "HSEsol": 7.2}, {"member": "C on a site of Si", "HSE06": 1.9, "DD-r²SCAN": 2.4, "r²SCAN": 2.4}, {"member": "Ga on a site of Si", "HSE06": 13.5, "DD-r²SCAN": 13.5, "r²SCAN": 13.6}, {"member": "Mg on a site of Si", "HSE06": 15.7, "DD-r²SCAN": 15.8, "r²SCAN": 15.9}, {"member": "P on a site of Si", "HSE06": 10.0, "DD-r²SCAN": 10.2, "r²SCAN": 10.3}, {"member": "Sc on a site of Si", "HSE06": 18.2, "DD-r²SCAN": 18.5, "r²SCAN": 18.6}, {"member": "Ti on a site of Si", "HSE06": 14.9, "DD-r²SCAN": 15.2, "r²SCAN": 15.1}, {"member": "a vacancy of Si", "HSE06": 8.7, "DD-r²SCAN": 8.8, "r²SCAN": 8.7}, {"member": "vanadium on a site of Si", "HSE06": 13.3, "DD-r²SCAN": 13.6, "r²SCAN": 13.4}], "agreement": {"margin": 0.7, "all methods": {"on_each_member's_sign": {"agree": 11, "disagree": 0}, "on_each_pair's_order": {"agree": 50, "disagree": 0, "too_close_to_tell": 5}}, "DD-r²SCAN against HSE06": {"on_each_member's_sign": {"agree": 11, "disagree": 0}, "on_each_pair's_order": {"agree": 51, "disagree": 0, "too_close_to_tell": 4}, "mean_difference": 0.245, "mean_absolute_difference_as_percent_of_the_mean_size": 2.2, "mean_absolute_difference_in_changes_between_members_as_percent_of_their_mean_size": 2.7}, "r²SCAN against HSE06": {"on_each_member's_sign": {"agree": 10, "disagree": 0}, "on_each_pair's_order": {"agree": 41, "disagree": 0, "too_close_to_tell": 4}, "mean_difference": 0.26, "mean_absolute_difference_as_percent_of_the_mean_size": 2.3, "mean_absolute_difference_in_changes_between_members_as_percent_of_their_mean_size": 3.2}}}]}